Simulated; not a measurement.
{"series": "The cleavage of rutile-type MgF2", "what_changes": "the plane", "about": "These values are gathered from the members' own records, and the series may have further members that aren't given here. A pair of members is compared in the methods that have both. The methods disagree on it if two put it in opposite orders, each by more than any stated margin, and it's otherwise too close to tell if one is within that margin. Signs are counted likewise. A percentage is null where the mean size is within the margin. Agreement between methods doesn't show that they're right.", "quantities": [{"quantity": "the lowest relaxed work of separation, in J/m²", "methods_and_checks": ["The work of separation is the energy to part the crystal at a cut, per unit area, and so is the sum of the two new faces' energies. The rigid one moves the two sides apart with no atom relaxed, and the traction is its slope with the opening. r²SCAN relaxed a member in VASP 6.6.1 (a patched build), and any other functional is a single point on its structures, strained to its own lattice but for HSE06 and r²SCAN+rVV10. On the cases calculated so far, the main method missed its check against published measurements, most of them taken from abstracts or at second hand: Griffith's toughness was off by 31% (0.18 MPa√m) at the median of 37 measured planes of brittle crystals, and too low in 25, and the order was right in 92% of the pairs whose measurements differ by over 30%. The plane of lowest toughness was one that is seen to cleave most readily in 36 of 47 crystals."], "members": [{"member": "(1 0 0)", "r2SCAN": 1.796, "PBEsol": 1.52, "r2SCAN+rVV10": 2.06, "HSE06": 1.466}, {"member": "(1 1 0)", "r2SCAN": 1.593, "PBEsol": 1.358, "r2SCAN+rVV10": 1.837, "HSE06": 1.322}, {"member": "(0 0 1)", "r2SCAN": 2.35, "PBEsol": 2.09, "r2SCAN+rVV10": 2.58, "HSE06": 2.07}, {"member": "(1 0 1)", "r2SCAN": 1.83, "PBEsol": 1.593, "r2SCAN+rVV10": 2.07, "HSE06": 1.551}], "agreement": {"margin": 0.03, "all methods": {"on_each_member's_sign": {"agree": 4, "disagree": 0}, "on_each_pair's_order": {"agree": 5, "disagree": 0, "too_close_to_tell": 1}}, "PBEsol against r2SCAN": {"on_each_member's_sign": {"agree": 4, "disagree": 0}, "on_each_pair's_order": {"agree": 6, "disagree": 0}, "mean_difference": -0.252, "mean_absolute_difference_as_percent_of_the_mean_size": 13.3, "mean_absolute_difference_in_changes_between_members_as_percent_of_their_mean_size": 6.3}, "r2SCAN+rVV10 against r2SCAN": {"on_each_member's_sign": {"agree": 4, "disagree": 0}, "on_each_pair's_order": {"agree": 5, "disagree": 0, "too_close_to_tell": 1}, "mean_difference": 0.244, "mean_absolute_difference_as_percent_of_the_mean_size": 12.9, "mean_absolute_difference_in_changes_between_members_as_percent_of_their_mean_size": 4.6}, "HSE06 against r2SCAN": {"on_each_member's_sign": {"agree": 4, "disagree": 0}, "on_each_pair's_order": {"agree": 6, "disagree": 0}, "mean_difference": -0.29, "mean_absolute_difference_as_percent_of_the_mean_size": 15.3, "mean_absolute_difference_in_changes_between_members_as_percent_of_their_mean_size": 7.7}}}, {"quantity": "the rigid work of separation, in J/m²", "methods_and_checks": ["The work of separation is the energy to part the crystal at a cut, per unit area, and so is the sum of the two new faces' energies. The rigid one moves the two sides apart with no atom relaxed, and the traction is its slope with the opening. r²SCAN relaxed a member in VASP 6.6.1 (a patched build), and any other functional is a single point on its structures, strained to its own lattice but for HSE06 and r²SCAN+rVV10. On the cases calculated so far, the main method missed its check against published measurements, most of them taken from abstracts or at second hand: Griffith's toughness was off by 31% (0.18 MPa√m) at the median of 37 measured planes of brittle crystals, and too low in 25, and the order was right in 92% of the pairs whose measurements differ by over 30%. The plane of lowest toughness was one that is seen to cleave most readily in 36 of 47 crystals."], "members": [{"member": "(1 0 0)", "r2SCAN": 2.23, "PBEsol": 1.956, "r2SCAN+rVV10": 2.48}, {"member": "(1 1 0)", "r2SCAN": 1.992, "PBEsol": 1.762, "r2SCAN+rVV10": 2.22}, {"member": "(0 0 1)", "r2SCAN": 2.97, "PBEsol": 2.7, "r2SCAN+rVV10": 3.2}, {"member": "(1 0 1)", "r2SCAN": 2.15, "PBEsol": 1.913, "r2SCAN+rVV10": 2.39}], "agreement": {"margin": 0.03, "all methods": {"on_each_member's_sign": {"agree": 4, "disagree": 0}, "on_each_pair's_order": {"agree": 6, "disagree": 0}}, "PBEsol against r2SCAN": {"on_each_member's_sign": {"agree": 4, "disagree": 0}, "on_each_pair's_order": {"agree": 6, "disagree": 0}, "mean_difference": -0.253, "mean_absolute_difference_as_percent_of_the_mean_size": 10.8, "mean_absolute_difference_in_changes_between_members_as_percent_of_their_mean_size": 5.5}, "r2SCAN+rVV10 against r2SCAN": {"on_each_member's_sign": {"agree": 4, "disagree": 0}, "on_each_pair's_order": {"agree": 6, "disagree": 0}, "mean_difference": 0.237, "mean_absolute_difference_as_percent_of_the_mean_size": 10.1, "mean_absolute_difference_in_changes_between_members_as_percent_of_their_mean_size": 2.5}}}, {"quantity": "the peak of the rigid traction, in GPa", "methods_and_checks": ["The work of separation is the energy to part the crystal at a cut, per unit area, and so is the sum of the two new faces' energies. The rigid one moves the two sides apart with no atom relaxed, and the traction is its slope with the opening. r²SCAN relaxed a member in VASP 6.6.1 (a patched build), and any other functional is a single point on its structures, strained to its own lattice but for HSE06 and r²SCAN+rVV10. On the cases calculated so far, the main method missed its check against published measurements, most of them taken from abstracts or at second hand: Griffith's toughness was off by 31% (0.18 MPa√m) at the median of 37 measured planes of brittle crystals, and too low in 25, and the order was right in 92% of the pairs whose measurements differ by over 30%. The plane of lowest toughness was one that is seen to cleave most readily in 36 of 47 crystals."], "members": [{"member": "(1 0 0)", "r2SCAN": 16.7, "PBEsol": 14.9, "r2SCAN+rVV10": 17.7}, {"member": "(1 1 0)", "r2SCAN": 14.9, "PBEsol": 13.4, "r2SCAN+rVV10": 15.9}, {"member": "(0 0 1)", "r2SCAN": 21.5, "PBEsol": 19.7, "r2SCAN+rVV10": 22.4}, {"member": "(1 0 1)", "r2SCAN": 17.9, "PBEsol": 16.3, "r2SCAN+rVV10": 18.8}], "agreement": {"margin": 0.3, "all methods": {"on_each_member's_sign": {"agree": 4, "disagree": 0}, "on_each_pair's_order": {"agree": 6, "disagree": 0}}, "PBEsol against r2SCAN": {"on_each_member's_sign": {"agree": 4, "disagree": 0}, "on_each_pair's_order": {"agree": 6, "disagree": 0}, "mean_difference": -1.67, "mean_absolute_difference_as_percent_of_the_mean_size": 9.4, "mean_absolute_difference_in_changes_between_members_as_percent_of_their_mean_size": 5.2}, "r2SCAN+rVV10 against r2SCAN": {"on_each_member's_sign": {"agree": 4, "disagree": 0}, "on_each_pair's_order": {"agree": 6, "disagree": 0}, "mean_difference": 0.95, "mean_absolute_difference_as_percent_of_the_mean_size": 5.4, "mean_absolute_difference_in_changes_between_members_as_percent_of_their_mean_size": 1.9}}}, {"quantity": "Griffith's toughness at its least, in MPa√m", "methods_and_checks": ["The work of separation is the energy to part the crystal at a cut, per unit area, and so is the sum of the two new faces' energies. The rigid one moves the two sides apart with no atom relaxed, and the traction is its slope with the opening. r²SCAN relaxed a member in VASP 6.6.1 (a patched build), and any other functional is a single point on its structures, strained to its own lattice but for HSE06 and r²SCAN+rVV10. On the cases calculated so far, the main method missed its check against published measurements, most of them taken from abstracts or at second hand: Griffith's toughness was off by 31% (0.18 MPa√m) at the median of 37 measured planes of brittle crystals, and too low in 25, and the order was right in 92% of the pairs whose measurements differ by over 30%. The plane of lowest toughness was one that is seen to cleave most readily in 36 of 47 crystals."], "members": [{"member": "(1 0 0)", "r2SCAN": 0.493}, {"member": "(1 1 0)", "r2SCAN": 0.464}, {"member": "(0 0 1)", "r2SCAN": 0.63}, {"member": "(1 0 1)", "r2SCAN": 0.54}]}]}